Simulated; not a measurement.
{"property": "cleavage with guests", "host": "Cu", "host_structure": "fcc", "plane": "(1 0 0)", "guest": "O between sites", "coverage": "3.92 per nm², which is 1 in 4 of the plane's own cells", "series": ["The cleavage of fcc Cu on (1 0 0), with guests between sites, 1 in 4 cells", "The cleavage of fcc Cu on (1 0 0), with O between sites"], "definition": "The guests lie in an ordered sheet at the cut. The work of separation is the energy to part the crystal at a cut, per unit area, and so is the sum of the two new faces' energies. The rigid one moves the two sides apart with no atom relaxed, and the traction is its slope with the opening. The relaxed work's change for each guest is the guest's energy on the new face less that in the crystal, which is the segregation energy in Rice and Wang's theory of embrittlement. A negative one weakens the crystal. The number of guests is fixed, as in a fast fracture, and every cell is neutral. The relaxed work takes them from their lowest form in the crystal to their lowest on a face, and the rigid one parts the crystal as it has relaxed around them. The rigid values are those of one cut. The cut one layer further along, or one that leaves the guests on the other half, can be weaker. Other defects of the same atoms in the crystal, such as a guest on a host atom's site, with that atom pushed out, weren't searched, and may be lower. The z axis is the plane's normal, so a slab's upper face is (1 0 0).", "method": "r²SCAN in VASP 6.6.1 (a patched build), on 32 sites that are 14.3 Å thick, in a cell of 5.05 × 5.05 Å, with about 12.5 Å of vacuum once they're apart. The learned potential PET-MAD ranked the plane's cuts, of which r²SCAN's lowest was taken, and searched the clean faces for a reconstruction in this cell. It then relaxed the guest from a grid over the faces and from just under them, and from the crystal's empty spheres near the cut, in 138 relaxations. r²SCAN relaxed the lowest forms, and every value and structure here is DFT's. In the crystal the plane's lattice and the cell's lean were held, and its height relaxed on the coarser mesh, so the traction at no opening isn't quite zero. The guest was given no moment of its own in its relaxations. Proposed forms in which a layer peels off, or a whole dense plane of a clean face slides onto other sites, were left out, since in a metastable crystal they begin another phase. The slab's middle, with 8 of its atoms, was held as in the crystal. The rest was relaxed on 36 k-points, and the energy is on 121 k-points, with Methfessel–Paxton smearing of 0.3 eV and, where its faces differ, a dipole correction. A relaxation had that only if the slab has a gap and its two vacuum levels differ by over 1 eV. The closed cell has the same points in the plane, and its cut was opened by lengthening its third vector, with fewer points along that as it opens, which can move the curve's tail by up to 3% of the work. All values are from plane waves to 600 eV and the PAW datasets Cu_GW and O_GW_new. Stresses were corrected for the basis's Pulay stress. The clean cells were run without spin. PBEsol, RPBE and r²SCAN+rVV10 repeated the key energies, and the traction at r²SCAN's peak, as single points on its structures, strained to their own lattices, but for r²SCAN+rVV10, which is on r²SCAN's. The other functionals had the starting moments of r²SCAN's magnetic states, and tried no others. Bader's charges are from critic2. Neighbours are listed out to 3.08 Å, or to 1.22 times the nearest one's distance if that is more, and gaps are those on the k-mesh. There is no spin–orbit coupling, zero-point motion or temperature.", "known_errors": "Values of this sort haven't been checked against measurements. In a few tests, a finer k-mesh, a thicker slab or single points in a second code, our DFT code, moved a guest's change in the relaxed work by about 0.01 eV, or under 1% of its cell's work. A harder search of 9 random cases moved none by over 0.01 eV. Those forms are included, but a face, or a guest on a site, may have a lower one too. The changes in the rigid work and the traction depend far more on the guest's form, and on how it lies to the cut: with N in AlN, two equally low forms give the first as 0.0 and −1.0 eV. ", "change_in_the_relaxed_work_eV_per_guest": {"r2SCAN": -2.41, "PBEsol": -2.49, "RPBE": -2.14, "r2SCAN+rVV10": -2.44}, "agreement_on_that_change": "The methods agree on the sign. They span 0.35 eV, or 15% of their mean size.", "change_in_the_relaxed_work_percent": {"r2SCAN": -43.4, "PBEsol": -43.1, "RPBE": -51.0, "r2SCAN+rVV10": -37.5}, "change_in_the_rigid_work_eV_per_guest": {"r2SCAN": -1.69, "PBEsol": -1.7, "RPBE": -1.48, "r2SCAN+rVV10": -1.71}, "change_in_the_peak_traction_percent": {"r2SCAN": -27.5, "PBEsol": -25.5, "RPBE": -28.7, "r2SCAN+rVV10": -25.1}, "agreement_on_the_traction's_change": "The methods agree on the sign. They span 3.6 percentage points, or 13% of their mean size.", "relaxed_work_of_separation_J_per_m2": {"with_guests": {"r2SCAN": 1.968, "PBEsol": 2.07, "RPBE": 1.22, "r2SCAN+rVV10": 2.54}, "clean": {"r2SCAN": 3.48, "PBEsol": 3.64, "RPBE": 2.49, "r2SCAN+rVV10": 4.07}}, "peak_traction_GPa": {"with_guests": {"r2SCAN": 17.1, "PBEsol": 18.6, "RPBE": 13.0, "r2SCAN+rVV10": 18.9}, "clean": {"r2SCAN": 23.5, "PBEsol": 24.9, "RPBE": 18.2, "r2SCAN+rVV10": 25.2}}, "cut": {"bonds_broken_in_the_cell": "16 Cu–Cu of 2.53 Å", "outermost_atoms": "4 Cu on both faces", "gap_between_its_atomic_planes_ang": 1.79}, "perfect_crystal_r2SCAN": {"space_group": "Fm-3m (225)", "conventional_cell_to_which_the_indices_refer": {"a_ang": 3.573}, "atoms": [{"element": "Cu", "neighbours_ang": "12 Cu at 2.527", "bader_charge_e": 0.0}]}, "guest_in_the_crystal_r2SCAN": {"distance_from_the_cut's_middle_ang": 0.96, "neighbours_ang": "4 Cu at 1.926, 2 Cu at 2.038", "bader_charge_e": -1.14, "expansion_along_the_normal_ang": 0.36, "starts_on_the_coarser_mesh": [{"start": "one of the search's", "ended": "as the one given"}, {"start": "one of the search's", "energy_eV": 0.27, "distance_from_the_cut's_middle_ang": 0.0, "neighbours_ang": "4 Cu at 1.850, 2 Cu at 2.970, 2 Cu at 2.984, 2 Cu at 3.016, 2 Cu at 3.038"}, {"start": "a shake of the best", "energy_eV": 0.0}], "structure": {"cell_ang": [[5.053, 0.0, 0.0], [0.0, 5.053, 0.0], [0.0, 0.0, 14.655]], "atoms_ang": ["Cu 1.154 1.155 0.906", "Cu 2.515 2.517 2.944", "Cu 3.785 3.786 4.651", "Cu 5.042 5.043 6.448", "Cu 6.306 6.307 8.234", "Cu 7.569 7.570 10.026", "Cu 8.838 8.840 11.816", "Cu 10.095 10.097 13.630", "Cu 1.154 3.878 0.906", "Cu 2.515 5.043 2.834", "Cu 3.785 6.301 4.651", "Cu 5.042 7.570 6.448", "Cu 6.306 8.833 8.234", "Cu 7.569 10.097 10.020", "Cu 8.838 11.354 11.816", "Cu 10.095 12.624 13.633", "Cu 3.877 1.155 0.906", "Cu 5.042 2.517 2.834", "Cu 6.299 3.786 4.651", "Cu 7.569 5.043 6.448", "Cu 8.832 6.307 8.234", "Cu 10.095 7.570 10.020", "Cu 11.353 8.840 11.816", "Cu 12.622 10.097 13.633", "Cu 3.877 3.878 0.906", "Cu 5.042 5.043 2.837", "Cu 6.299 6.301 4.651", "Cu 7.569 7.570 6.441", "Cu 8.832 8.833 8.234", "Cu 10.095 10.097 10.020", "Cu 11.353 11.354 11.816", "Cu 12.622 12.624 13.524", "O 2.515 7.570 0.906"]}}, "guest_on_a_face_r2SCAN": {"face": "upper", "height_over_the_host's_outermost_atom_ang": 0.78, "neighbours_ang": "4 Cu at 1.965, 1 Cu at 2.661", "bader_charge_e": -1.05, "work_function_eV": {"upper_face": 5.04, "lower_face": 4.57}, "starts_on_the_coarser_mesh": [{"start": "one of the search's", "ended": "as the one given"}, {"start": "a shake of the best", "energy_eV": 0.0}], "structure": {"cell_ang": [[5.053, 0.0, 0.0], [0.0, 5.053, 0.0], [0.0, 0.0, 25.0]], "atoms_ang": ["Cu 1.263 1.263 6.289", "Cu 2.527 2.526 8.024", "Cu 3.790 3.790 9.820", "Cu 5.053 5.053 11.610", "Cu 6.317 6.316 13.397", "Cu 7.591 7.590 15.190", "Cu 8.843 8.843 17.069", "Cu 10.095 10.095 18.776", "Cu 1.263 3.790 6.288", "Cu 2.527 5.053 8.024", "Cu 3.790 6.316 9.817", "Cu 5.053 7.580 11.610", "Cu 6.317 8.843 13.397", "Cu 7.591 10.096 15.190", "Cu 8.843 11.370 16.982", "Cu 10.095 12.645 18.776", "Cu 3.790 1.263 6.288", "Cu 5.053 2.526 8.024", "Cu 6.317 3.790 9.817", "Cu 7.580 5.053 11.610", "Cu 8.843 6.316 13.397", "Cu 10.096 7.590 15.190", "Cu 11.370 8.843 16.982", "Cu 12.645 10.095 18.776", "Cu 3.790 3.790 6.290", "Cu 5.053 5.053 8.024", "Cu 6.317 6.316 9.821", "Cu 7.580 7.580 11.610", "Cu 8.843 8.843 13.397", "Cu 10.096 10.096 15.190", "Cu 11.370 11.370 16.894", "Cu 12.645 12.645 18.776", "O 1.263 1.263 19.555"]}}, "clean_slab_r2SCAN": {"work_function_eV": 4.56, "largest_move_from_the_crystal's_sites_ang": 0.03}, "rigid_opening_with_guests_r2SCAN": {"columns": ["opening_ang", "energy_J_per_m2", "traction_GPa"], "rows": ["0 | 0.0 | 0.4", "0.25 | 0.211 | 14.0", "0.45 | 0.531 | 17.0", "0.5 | 0.616 | 17.1", "0.65 | 0.869 | 16.4", "0.9 | 1.252 | 13.7", "1.4 | 1.8 | 8.48", "2.2 | 2.229 | 3.06", "apart | 2.454 | –"]}, "rigid_opening_clean_r2SCAN": {"columns": ["opening_ang", "energy_J_per_m2", "traction_GPa"], "rows": ["0 | 0.0 | 0.1", "0.25 | 0.249 | 17.7", "0.45 | 0.664 | 22.7", "0.58 | 0.967 | 23.5", "0.65 | 1.13 | 23.3", "0.9 | 1.684 | 20.7", "1.4 | 2.515 | 12.8", "2.2 | 3.167 | 4.8", "apart | 3.513 | –"]}, "run_times": ["r²SCAN relaxation of the crystal, in VASP (1 atoms): 227 s on 16 vCPUs (AMD EPYC).", "a search of cuts and their faces on the learned potential PET-MAD (8 atoms): 60 s on 16 vCPUs (AMD EPYC).", "r²SCAN relaxation of a slab, in VASP (8 atoms): 139 s on 16 vCPUs (AMD EPYC).", "r²SCAN relaxation of a slab, from a shake, in VASP (8 atoms): 301 s on 16 vCPUs (AMD EPYC).", "a search of faces in a wider cell on the learned potential PET-MAD (32 atoms): 388 s on 16 vCPUs (AMD EPYC).", "r²SCAN relaxation of a slab, in VASP, 2 runs (32 to 33 atoms): 655 to 767 s each on 32 vCPUs (AMD EPYC, Intel Xeon).", "r²SCAN relaxation of a slab, from a shake, in VASP, 2 runs (32 to 33 atoms): 1,966 to 2,096 s each on 32 vCPUs (AMD EPYC).", "a search of a guest's sites on the learned potential PET-MAD (32 atoms): 65 s on 16 vCPUs (AMD EPYC).", "r²SCAN single point of the closed cell, in VASP, 3 runs (32 to 33 atoms): 682 to 858 s each on 32 vCPUs (AMD EPYC, Intel Xeon).", "r²SCAN single point of a slab, in VASP, 4 runs (32 to 33 atoms): 613 to 1,753 s each on 32 vCPUs (AMD EPYC).", "r²SCAN single point of a partly opened cut, in VASP, 14 runs (32 to 33 atoms): 439 to 853 s each on 32 vCPUs (AMD EPYC, Intel Xeon).", "PBEsol relaxation of the crystal, in VASP (1 atoms): 38 s on 16 vCPUs (AMD EPYC).", "PBEsol single point of the closed cell, in VASP, 2 runs (32 to 33 atoms): 482 to 552 s each on 32 vCPUs (AMD EPYC).", "PBEsol single point of a slab, in VASP, 4 runs (32 to 33 atoms): 464 to 609 s each on 32 vCPUs (AMD EPYC, Intel Xeon).", "PBEsol single point of a partly opened cut, in VASP, 2 runs (32 to 33 atoms): 432 to 485 s each on 32 vCPUs (AMD EPYC).", "RPBE relaxation of the crystal, in VASP (1 atoms): 43 s on 16 vCPUs (AMD EPYC).", "RPBE single point of the closed cell, in VASP, 2 runs (32 to 33 atoms): 410 to 522 s each on 32 vCPUs (AMD EPYC).", "RPBE single point of a slab, in VASP, 4 runs (32 to 33 atoms): 596 to 874 s each on 32 vCPUs (AMD EPYC).", "RPBE single point of a partly opened cut, in VASP, 2 runs (32 to 33 atoms): 307 to 427 s each on 32 vCPUs (Intel Xeon).", "r²SCAN+rVV10 single point of the closed cell, in VASP, 2 runs (32 to 33 atoms): 829 to 1,095 s each on 32 vCPUs (AMD EPYC).", "r²SCAN+rVV10 single point of a slab, in VASP, 4 runs (32 to 33 atoms): 971 to 1,174 s each on 32 vCPUs (AMD EPYC, Intel Xeon).", "r²SCAN+rVV10 single point of a partly opened cut, in VASP, 2 runs (32 to 33 atoms): 508 to 972 s each on 32 vCPUs (AMD EPYC, Intel Xeon).", "a search of a guest's sites under the faces on the learned potential PET-MAD (32 atoms): 39 s on 16 vCPUs (AMD EPYC).", "a search of a guest's sites in the crystal on the learned potential PET-MAD (32 atoms): 206 s on 16 vCPUs (AMD EPYC).", "r²SCAN relaxation of the crystal with its guest, in VASP, 2 runs (33 atoms): 500 to 542 s each on 32 vCPUs (AMD EPYC, Intel Xeon).", "r²SCAN relaxation of the crystal with its guest, from a shake, in VASP (33 atoms): 2,339 s on 32 vCPUs (AMD EPYC)."]}